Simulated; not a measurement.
{"series": "Adsorption of the compounds MCl4 on fluorinated bixbyite Y₂O₃(111), with 9.3 F per nm²", "what_changes": "the central atom M", "about": "These values are gathered from the members' own records, and the series may have further members that aren't given here. A pair of members is compared in the methods that have both. The methods disagree on it if two put it in opposite orders, each by more than any stated margin, and it's otherwise too close to tell if one is within that margin. Signs are counted likewise. A percentage is null where the mean size is within the margin. Agreement between methods doesn't show that they're right.", "quantities": [{"quantity": "adsorption energy, in eV", "methods_and_checks": ["Plane-wave PAW DFT, with one adsorbate in a periodic slab's cell. A learned potential proposed the poses, r²SCAN+rVV10 relaxed the best, and the other functionals took its lowest structure, which they relaxed again on metals and left as it was elsewhere, so another form may be lower in them. Each value is for the lowest structure found in which the adsorbate stays whole, counted from the clean slab and the free adsorbate, and is negative for binding. A member that reacted in every start, or in effect in its lowest structure, is missing. Reactions weren't searched for and no barrier was calculated, so a member with no remark on a lower product may be only metastable too. Members can also differ in their cell, as each one's coverage shows, and unlike surfaces in their slab's thickness and in how fully they're ended."], "members": [{"member": "SiCl4", "note": "0.5 per nm²; Cl bonded to the surface's Y at 2.74 Å, with 1 Si–Cl bond much stretched; its class is unchecked against measurements; its own record has a doubt", "r²SCAN+rVV10": -1.89, "rev-vdW-DF2": -1.5, "RPBE-D3": -1.06, "HSE06-D3": -2.06, "ωB97M-V": -1.98}, {"member": "TiCl4", "note": "0.5 per nm²; Ti bonded to the surface's O at 1.75 Å; its class is unchecked against measurements", "r²SCAN+rVV10": -2.49, "rev-vdW-DF2": -1.96, "RPBE-D3": -1.63, "HSE06-D3": -2.72, "ωB97M-V": -2.63}, {"member": "ZrCl4", "note": "0.5 per nm²; Zr bonded to the surface's O at 1.92 Å; its class is unchecked against measurements", "r²SCAN+rVV10": -2.71, "rev-vdW-DF2": -2.21, "RPBE-D3": -1.88, "HSE06-D3": -2.91, "ωB97M-V": -2.86}, {"member": "HfCl4", "note": "0.5 per nm²; Hf bonded to the surface's O at 1.91 Å; its class is unchecked against measurements", "r²SCAN+rVV10": -2.73, "rev-vdW-DF2": -2.22, "RPBE-D3": -1.84, "HSE06-D3": -2.9, "ωB97M-V": -2.86}], "agreement": {"margin": 0.05, "all methods": {"on_each_member's_sign": {"agree": 4, "disagree": 0}, "on_each_pair's_order": {"agree": 5, "disagree": 0, "too_close_to_tell": 1}}, "rev-vdW-DF2 against r²SCAN+rVV10": {"on_each_member's_sign": {"agree": 4, "disagree": 0}, "on_each_pair's_order": {"agree": 5, "disagree": 0, "too_close_to_tell": 1}, "mean_difference": 0.482, "mean_absolute_difference_as_percent_of_the_mean_size": 19.7, "mean_absolute_difference_in_changes_between_members_as_percent_of_their_mean_size": 15.7}, "RPBE-D3 against r²SCAN+rVV10": {"on_each_member's_sign": {"agree": 4, "disagree": 0}, "on_each_pair's_order": {"agree": 5, "disagree": 0, "too_close_to_tell": 1}, "mean_difference": 0.853, "mean_absolute_difference_as_percent_of_the_mean_size": 34.7, "mean_absolute_difference_in_changes_between_members_as_percent_of_their_mean_size": 7.7}, "HSE06-D3 against r²SCAN+rVV10": {"on_each_member's_sign": {"agree": 4, "disagree": 0}, "on_each_pair's_order": {"agree": 5, "disagree": 0, "too_close_to_tell": 1}, "mean_difference": -0.193, "mean_absolute_difference_as_percent_of_the_mean_size": 7.8, "mean_absolute_difference_in_changes_between_members_as_percent_of_their_mean_size": 7.7}, "ωB97M-V against r²SCAN+rVV10": {"on_each_member's_sign": {"agree": 4, "disagree": 0}, "on_each_pair's_order": {"agree": 5, "disagree": 0, "too_close_to_tell": 1}, "mean_difference": -0.127, "mean_absolute_difference_as_percent_of_the_mean_size": 5.2, "mean_absolute_difference_in_changes_between_members_as_percent_of_their_mean_size": 6.9}}}]}